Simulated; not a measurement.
{"material": "amorphous Sb₁₈Ge₁₇Te₆₅", "family": "chalcogenide glasses", "design": {"Ge": 17, "As": 0, "Sb": 18, "Si": 0, "Ga": 0, "chalcogens": {"Te": 100}}, "nominal_atomic_percent": {"Sb": 18, "Ge": 17, "Te": 65.0}, "method": "One small cell of this glass, which a learned potential quenched from the melt. r²SCAN-D3 in the DFT code relaxed the atoms without spin, in a cell whose volume the potential had set, and HSE06 was run on the result. A gap lies between a cell's highest filled and lowest empty levels at Γ. The gap without tail states leaves about four orbitals per hundred atoms out of each band. The formation energy is from the elements' crystals, with no correction. The quench is many orders of magnitude faster than any real melt's, and the glass has no hydrogen or pores, so a deposited film may be denser or lighter. This composition may crystallise or unmix when it is really melted. In tests r²SCAN-D3 lowered the potential's resting cells by 20 to 75 meV/atom, so the potential's structures are approximate.", "check_against_measurements": "None of these values has been checked against measurements.", "atoms_in_the_cell": {"Ge": 13, "Sb": 14, "Te": 51}, "shows_crystalline_order": false, "formation_energy_ev_per_atom": -0.001, "r2scan_gap_ev": 0.387, "r2scan_gap_without_tail_states_ev": 1.031, "hse06_gap_ev": 0.596, "hse06_gap_without_tail_states_ev": 1.308, "relaxation": {"converged": true, "steps": 25, "energy_change_ev": -3.157, "largest_force_left_ev_per_angstrom": 0.028}, "structure_from_the_learned_potential": {"cubic_cell_side_angstrom": 13.842, "positions_angstrom": {"Ge": [[6.159, 1.964, 12.539], [12.212, 8.31, 1.973], [8.762, 4.908, 5.892], [0.4, 5.728, 8.312], [8.837, 7.366, 7.362], [0.932, 6.506, 13.458], [12.612, 5.21, 4.786], [7.518, 6.333, 13.205], [7.076, 5.269, 9.781], [7.474, 3.412, 2.26], [0.572, 7.709, 9.804], [5.978, 1.929, 5.733], [3.992, 4.886, 0.811]], "Sb": [[11.833, 2.551, 7.748], [6.383, 13.169, 2.103], [1.79, 9.89, 2.425], [5.54, 9.313, 1.338], [9.337, 10.266, 0.026], [2.096, 2.684, 6.92], [0.387, 9.011, 6.011], [8.554, 10.28, 9.772], [3.911, 12.091, 12.45], [3.573, 12.608, 5.403], [4.849, 13.638, 8.968], [10.983, 13.405, 10.708], [12.896, 2.005, 13.051], [11.59, 11.571, 3.514]], "Te": [[3.061, 7.831, 10.549], [5.49, 5.112, 11.832], [4.636, 10.921, 9.882], [1.947, 5.584, 6.228], [10.015, 12.908, 6.18], [2.68, 4.501, 3.13], [4.813, 2.786, 8.123], [10.183, 7.593, 0.512], [8.235, 13.126, 9.752], [9.12, 6.835, 10.0], [10.132, 5.149, 3.643], [0.385, 11.575, 4.67], [12.293, 13.376, 7.632], [7.723, 10.594, 2.726], [8.46, 0.994, 3.083], [6.31, 4.528, 4.708], [3.205, 9.503, 6.646], [13.341, 2.528, 4.979], [0.664, 3.38, 9.471], [11.247, 8.797, 4.354], [7.053, 13.139, 13.207], [5.087, 2.392, 1.201], [7.829, 2.769, 9.484], [11.979, 1.078, 2.847], [3.883, 8.606, 4.076], [6.224, 12.793, 6.456], [3.567, 1.554, 4.382], [9.375, 2.24, 6.239], [1.943, 4.185, 12.897], [10.744, 0.163, 13.494], [6.34, 6.617, 1.789], [8.864, 3.69, 13.556], [6.965, 9.234, 12.583], [6.398, 8.514, 7.332], [11.778, 5.731, 7.386], [11.02, 10.479, 11.215], [3.196, 12.23, 1.735], [13.574, 9.879, 8.592], [3.647, 0.997, 11.657], [0.5, 0.977, 1.403], [12.803, 10.69, 0.975], [0.356, 6.546, 2.223], [10.519, 2.861, 10.384], [2.211, 13.395, 7.8], [0.368, 0.098, 10.834], [11.473, 4.325, 0.457], [1.064, 11.549, 11.977], [9.857, 9.905, 7.239], [2.703, 8.481, 13.285], [5.413, 6.0, 7.883], [12.839, 7.051, 11.77]]}}, "structure_relaxed_by_dft": {"cubic_cell_side_angstrom": 13.842, "positions_angstrom": {"Ge": [[6.19, 1.428, 12.288], [12.142, 8.226, 1.853], [8.687, 5.323, 6.073], [0.65, 5.675, 8.231], [9.0, 7.672, 7.101], [1.193, 6.475, 13.305], [12.799, 5.002, 4.883], [7.832, 6.39, 13.539], [7.126, 5.55, 9.688], [7.417, 3.424, 2.334], [1.102, 7.617, 9.624], [5.993, 2.266, 5.879], [4.167, 4.676, 0.723]], "Sb": [[11.995, 2.839, 8.138], [6.483, 13.125, 2.19], [2.011, 9.395, 2.187], [5.926, 9.338, 1.426], [9.629, 10.346, 13.6], [1.991, 2.478, 6.774], [0.287, 9.052, 5.633], [8.232, 10.461, 9.53], [3.687, 11.745, 12.182], [3.092, 12.48, 5.008], [4.683, 13.496, 8.722], [10.578, 13.704, 10.787], [12.895, 1.879, 13.287], [11.296, 11.408, 3.595]], "Te": [[3.55, 7.241, 10.364], [5.873, 5.309, 11.981], [4.491, 10.748, 9.616], [2.091, 5.679, 6.107], [9.723, 13.426, 6.461], [3.02, 4.383, 3.18], [4.843, 2.861, 8.386], [10.461, 7.517, 13.822], [7.806, 13.349, 9.701], [9.182, 7.093, 9.743], [10.149, 4.694, 3.996], [13.594, 11.827, 5.154], [11.889, 13.538, 8.201], [7.943, 10.731, 2.832], [8.373, 1.063, 3.339], [6.183, 5.086, 5.227], [3.155, 9.67, 5.98], [13.369, 2.302, 5.252], [0.764, 3.357, 9.503], [11.099, 8.439, 4.209], [7.064, 12.854, 13.239], [5.315, 2.232, 0.932], [7.738, 2.847, 9.462], [11.623, 0.701, 2.802], [4.069, 8.175, 3.775], [5.754, 12.845, 5.988], [3.704, 1.898, 4.28], [9.086, 2.825, 6.906], [2.093, 4.064, 12.895], [10.537, 0.349, 0.117], [6.856, 6.725, 2.127], [8.889, 3.743, 13.812], [7.243, 9.03, 12.568], [6.484, 8.606, 7.103], [11.992, 5.775, 7.381], [10.785, 10.652, 10.944], [3.406, 11.823, 2.036], [0.012, 9.65, 8.373], [3.612, 0.687, 11.615], [0.356, 0.62, 1.59], [12.668, 10.712, 1.149], [0.161, 6.347, 1.907], [10.643, 2.993, 10.694], [1.949, 13.495, 7.749], [13.778, 0.031, 11.07], [11.417, 4.498, 0.802], [0.838, 11.391, 11.909], [9.533, 10.54, 6.909], [2.989, 8.442, 13.452], [5.12, 6.196, 7.831], [13.248, 7.273, 11.596]]}}, "run_times": ["a learned potential's quench at 0.5 K/ps in LAMMPS, 4 melts to a run, 4 runs (400 atoms): 4,497 to 5,882 s each on 4 vCPUs (AMD EPYC).", "a learned potential's quench of 6 small cells in LAMMPS (80 atoms): 298 s on 4 vCPUs (AMD EPYC).", "r²SCAN-D3 relaxation, 6 runs (77 to 80 atoms): 353 to 699 s each on 16 vCPUs (AMD EPYC, Intel Xeon).", "r²SCAN-D3 single point, 6 runs (77 to 80 atoms): 10 to 16 s each on 16 vCPUs (AMD EPYC).", "HSE06 single point, 6 runs (77 to 80 atoms): 34 to 58 s each on 16 vCPUs (AMD EPYC, Intel Xeon)."]}